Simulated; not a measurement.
{"reaction": "MoCp2 + HI → MoHCp2I", "what": "Oxidative addition in the gas: the metal inserts into the I–H bond of HI.", "abbreviations": {"Cp": "cyclopentadienyl, C5H5"}, "about": "One reaction of two uncharged molecules in the gas. The first is a precursor for atomic layer or chemical vapour deposition, a fragment of one or the product of its earlier exchanges, and the other a co-reactant, etchant, by-product or radical that it may meet. Such reactions run where doses overlap, and are only analogues of those on a surface. The reaction was listed by rule, so the same pair may react faster in another way, and its molecules may never have been made. Each is taken as a monomer, though some, such as BH3 and many of Al's, dimerise. Formulas show which atoms are joined, and no multiple bonds.", "method": {"program": "PySCF 2.15.1, in Gaussian basis sets with density fitting. Elements beyond Kr have scalar-relativistic core potentials, and lighter ones no relativity.", "search": "The learned potential OrbMol-v2 searched each molecule's shapes, conformers and spins. It sought the path from random guesses with the bonds half made, and by drawing the free molecules together, and followed each saddle down on both sides. Isomers of one complex are taken to interconvert freely.", "structures": "The lowest few forms of each molecule and the lowest path's saddles were relaxed in ωB97X-D3(BJ), in def2-TZVP with def2-SVP on C and H. So were that path's intermediates, and the reactants' complex and the deepest one where the potential binds them by over 34 kJ/mol, in one whole spin. That functional also gave the harmonic vibrations (by finite differences), the dipoles, the Mayer bond orders and the Hirshfeld charges, whose free atoms are spherical, spin-restricted Hartree–Fock ones.", "energies": "Single points on those structures in def2-TZVPD, with no counterpoise correction. ωB97M-V is the main method, and each molecule has the spin that is lowest in it. Open shells are unrestricted, and so is a singlet saddle, pair's complex or molecule with a partly filled d shell, where ωB97X-D3(BJ) finds that lower. Those states were tested for stability only in that functional, from which the others start. The d⁰ molecules of Cr, Ru and Os were tested too, unless a doubt says otherwise, but are taken as open shells only where all four functionals prefer that by 8 kJ/mol or more, since exact exchange favours it. Other singlet molecules are restricted and untested. r²SCAN has no exact exchange, and usually puts barriers too low. Spin–orbit coupling is left out, but for the levels of free O, OH and halogen atoms, which are from separate first-order PBE0 runs in our DFT code.", "thermal_terms": "Ideal gases at 1 bar, of rigid rotors with unscaled harmonic vibrations, each in one conformer. The entropy of modes under about 100 cm⁻¹ is damped by Grimme's formula. All the methods share these terms."}, "known_errors": ["Against measurements on small molecules, ωB97M-V missed three of our five marks. Its reaction enthalpies are off by 7 kJ/mol on average (8%) in 27 cases with no transition metal, which passed, and by 20 (24%) in 14 with one, which missed. Its 16 rates of abstraction are off threefold on average, which passed. Its 12 other rates are off twentyfold, and their changes between like cases by 106%, which missed. The worst are its only two of transition metals: Ti(NMe2)4 with NH3 is ten million times too slow, for no known reason, and Fe(CO)4 with H2, which changes spin, 20,000 times too fast. Its 20 activation energies are off by 7 kJ/mol (42%), which missed. In that order CCSD(T), which lacks that Ti case, is off by 6%, 16%, elevenfold, eightfold and 21%. Four more cases have no calculated rate. Nearly all the rates are of silanes and germanes, and none is of Mo, W, Ru, Rh or Ir, nor of an exchange between centres, a silylation, an addition to an oxo or a transfer of O.", "In 47 random cases with a rate, most of them small, a separate search from other random starts gave one over ten times higher in 1 (2%), by 300,000 times, and over ten times lower in 2.", "DFT refines only the potential's lowest saddle for a stage, unless that fails. "], "molecules": {"MoCp2": {"spin": "triplet", "other_spins_over_it_kJ_mol": {"singlet, as one determinant that mixes spins (⟨S²⟩ is 0.99 in ωB97M-V), so the pure spin's gap can be twice this": {"ωB97M-V": 22.6, "PW6B95-D3(BJ)": 20.4, "PBE0-D3(BJ)": 22.7, "r²SCAN-D4": 25.3}}, "charges_e": ["Mo +0.36"], "dipole_D": 0.05, "symmetry_number": 10}, "HI": {"spin": "singlet", "reacting_bonds": ["I–H 1.61 Å, order 0.99"], "charges_e": ["I -0.06"], "dipole_D": 0.51, "symmetry_number": 1}, "MoHCp2I": {"spin": "singlet", "reacting_bonds": ["Mo–I 2.78 Å, order 0.86", "Mo–H 1.65 Å, order 0.83"], "charges_e": ["Mo +0.39"], "dipole_D": 5.73, "symmetry_number": 1}}, "the_parted_bond_in_the_product": "I–H 2.91 Å, order 0.00", "reaction_enthalpy_at_298_K_kJ_mol": {"ωB97M-V": -178.9, "PW6B95-D3(BJ)": -195.8, "PBE0-D3(BJ)": -190.9, "r²SCAN-D4": -193.5, "range": "16.9 kJ/mol, 9% of their mean size", "signs": "agree"}, "of_which_zero_point_kJ_mol": 21.1, "reaction_entropy_at_298_K_J_mol_K": -167.6, "ωB97M-V_reaction_free_energy_at_1_bar_kJ_mol": {"100 °C": -116.6, "200 °C": -100.1, "300 °C": -83.7, "400 °C": -67.3}, "paths": [{"whole_spin": "singlet", "tries": 88, "path": "The lowest found, which DFT didn't confirm whole, so it has no rate. A lower one may exist.", "stages": [{"no_saddle_in_DFT": "On the potential the free reactants can fall together into the product with no barrier. ωB97X-D3(BJ) single points at 21 places on that approach, from +33 to -223 kJ/mol over those molecules in their lowest spins, rise by 18 kJ/mol, so there may be a barrier of up to about that, but a search from their top found no saddle of this reaction."}]}, {"whole_spin": "triplet", "tries": 276, "path": "None was found, which doesn't show that the reaction is slow."}], "run_times": ["search over shapes, conformers and spins, with the learned potential OrbMol-v2, 3 runs (2 to 23 atoms): 7 to 271 s each on 4 vCPUs (AMD EPYC, Intel Xeon).", "ωB97X-D3(BJ) relaxations and vibrations, and single points in four functionals, in PySCF, 2 runs (21 to 23 atoms): 5,452 to 6,690 s each on 8 vCPUs (AMD EPYC).", "ωB97X-D3(BJ) relaxations and vibrations, and single points in four functionals, in PySCF (2 atoms): 11 s on 4 vCPUs (AMD EPYC).", "search for a reaction's path, with the learned potential OrbMol-v2, 3 runs (23 atoms): 663 to 2,433 s each on 16 vCPUs (AMD EPYC).", "ωB97X-D3(BJ) single points along a path, and a saddle search from its top, in PySCF (23 atoms): 10,764 s on 8 vCPUs (AMD EPYC)."]}